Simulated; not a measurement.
{"formula": "Ba2MgIr4Si4", "space_group": "Cmcm", "property": "orbital make-up of the electronic states", "method": {"name": "r²SCAN, with Löwdin's projections of the states", "program": "our DFT code", "known_error": "In our tests on 61 crystals, our DFT code and VASP agreed within 0.05 eV on a centre and 1 point on a share nine times in ten, but another choice of orbitals often changes a share by 10 to 60% of itself, and typically moves a centre by 0.1 eV, or by 0.3 for an early metal's d and 0.7 for a metal's p."}, "notes": ["Our DFT code projects the states on free atoms' orbitals, made orthogonal by Löwdin's method, and our own script averages over energy, so counts and shares are approximate.", "A shell's centre is the mean energy of the middle 80% of its filled states, over all its element's atoms, and its marks are the means around their 10% and 90% points. Its count includes its share of the bonds, so a formally empty shell has one too.", "Energies are from the Fermi level, and states are counted down to −12 eV, or −17 for Ba 5p and Si 3p. A shell may have gaps between its marks, so its centre is a mean and needn't be a level. Weight in a distant band can pull a mark far out, and the centre too.", "Densities of states are of both spins, and are converged to about 5%, except beside narrow peaks and in dips. Those at the Fermi level are averaged over about 0.1 eV, so beside a steep edge they take in its tail.", "The rest of the states lies in shells that aren't named, such as most elements' outer s, or in no orbital, as between the atoms. Most metals' empty p shells aren't projected on, so their neighbours' counts and shares take in part of that weight.", "The empty d shell of Ba is projected on for the shares, and not for the counts.", "The d shell of Ba is wide enough to take in part of the neighbours' states, so its weight at the Fermi level can be too high.", "These states are calculated without spin–orbit coupling, which would split Ba 5p and Ir 5d."], "values": {"filled_shells": {"Ba 5p": {"electrons_per_atom": 6.0, "centre_eV": -13.1, "lower_mark_eV": -13.6, "upper_mark_eV": -11.8}, "Ir 5d": {"electrons_per_atom": 8.2, "centre_eV": -3.03, "lower_mark_eV": -5.7, "upper_mark_eV": -1.1}, "Si 3p": {"electrons_per_atom": 3.0, "centre_eV": -3.52, "lower_mark_eV": -6.8, "upper_mark_eV": -0.7}}, "states_at_the_fermi_level_per_eV_per_atom": 0.44, "mean_states_per_eV_per_atom_in_ranges_from_the_fermi_level": {"−1.5 to 0 eV": 0.57, "−0.3 to 0 eV": 0.56, "0 to 0.3 eV": 0.31, "0 to 1.5 eV": 0.24}, "shares_at_the_fermi_level_percent": {"Ir 5d": 33, "Si 3p": 27, "Ba 5d": 21, "the rest": 19}, "states_at_the_fermi_level_per_eV_per_atom_of_its_element": {"Ba 5d": 0.51, "Ir 5d": 0.4, "Si 3p": 0.32}}, "structure": {"cell": {"a": 10.83, "b": 7.104, "c": 11.341}, "sites": [["Ba", "8e", 0.2017, 0, 0], ["Mg", "4c", 0, 0.0252, 0.25], ["Ir", "8f", 0, 0.3206, 0.6274], ["Ir", "8g", 0.1314, 0.3711, 0.25], ["Si", "8f", 0, 0.3502, 0.0785], ["Si", "8g", 0.1837, 0.7057, 0.25]], "relaxed_in": "r²SCAN", "starting_structure": "a guess, made by putting other elements into another crystal's structure, and relaxing or resizing it with learned potentials"}, "ground_state": {"method": "r²SCAN", "program": "our DFT code", "energy_above_hull_meV_per_atom": 15, "magnetic_order": "none"}, "notes_on_the_results": {"notes": ["Within 1.5 eV of the Fermi level the density of states, per eV and atom and averaged over about 0.1 eV, is highest (0.99) at the lower end of that range. Unaveraged, it is under 0.002, as in a gap or a very light band, from about +0.64 to +0.89 eV."]}, "run_times": {"this_property": ["Our DFT code, r²SCAN single point with density of states, 2 runs (22 atoms, 108 k-points, 726-point k-mesh for the density of states): 57 to 72 s each on 16 vCPUs.", "Of these, the runs added for the analysis of the shells (methods run: r²SCAN) used 19 vCPU-minutes.", "Of these, the runs added for the analysis of the Fermi level (methods run: r²SCAN) used 15 vCPU-minutes.", "A calculation may also rest on runs that weren't added for it."]}}